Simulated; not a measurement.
{"formula": "CaTi(PO4)2", "space_group": "C2/c", "property": "orbital make-up of the electronic states", "method": {"name": "r²SCAN, with Löwdin's projections of the states", "program": "our DFT code", "known_error": "In our tests on 61 crystals, our DFT code and VASP agreed within 0.05 eV on a centre and 1 point on a share nine times in ten, but another choice of orbitals often changes a share by 10 to 60% of itself, and typically moves a centre by 0.1 eV, or by 0.3 for an early metal's d and 0.7 for a metal's p."}, "notes": ["Our DFT code projects the states on free atoms' orbitals, made orthogonal by Löwdin's method, and our own script averages over energy, so counts and shares are approximate.", "A shell's centre is the mean energy of the middle 80% of its filled states, over all its element's atoms, and its marks are the means around their 10% and 90% points. Its count includes its share of the bonds, so a formally empty shell has one too.", "What a shell has below the lowest energy that is counted, as in the 2s bands of N, O and F, is left out, so its count can be short.", "Energies are from the valence-band top, and states are counted down to −12 eV. A shell may have gaps between its marks, so its centre is a mean and needn't be a level. Weight in a distant band can pull a mark far out, and the centre too.", "The shares of the highest filled and the lowest empty state are means over any states that are degenerate with them. Those within 0.3 eV can differ, since a flatter band nearby can outweigh that state.", "The rest of the states lies in shells that aren't named, such as most elements' outer s, or in no orbital, as between the atoms. Most metals' empty p shells aren't projected on, so their neighbours' counts and shares take in part of that weight.", "The empty d shell of Ca is projected on for the shares, and not for the counts.", "The d shell of Ca is wide enough to take in part of the neighbours' states, so its weight in the filled states can be too high.", "The remaining notes are on the crystal's structure and ground state.", "In a wide-gap oxide of Ti, V, Nb, Ta, Mo or W, the gap in r²SCAN is typically 0 to 15% below the measured edge of absorption, by our tests."], "structure": {"cell": {"a": 15.896, "b": 5.19, "c": 7.981, "beta": 117.79}, "sites": [["Ca", "4e", 0, 0.6664, 0.25], ["Ti", "4c", 0.25, 0.25, 0], ["P", "8f", 0.1371, 0.2339, 0.2511], ["O", "8f", 0.0405, 0.2819, 0.0874], ["O", "8f", 0.1385, 0.0269, 0.8477], ["O", "8f", 0.16, 0.4576, 0.3968], ["O", "8f", 0.2181, 0.2265, 0.1979]], "relaxed_in": "r²SCAN", "starting_structure": "a guess, made by putting other elements into another crystal's structure, and relaxing or resizing it with learned potentials"}, "values": {"filled_shells": {"Ti 3d": {"electrons_per_atom": 1.9, "centre_eV": -3.87, "lower_mark_eV": -7.2, "upper_mark_eV": -1.0}, "P 3p": {"electrons_per_atom": 1.0, "centre_eV": -4.95, "lower_mark_eV": -6.2, "upper_mark_eV": -2.3}, "O 2p": {"electrons_per_atom": 5.0, "centre_eV": -2.71, "lower_mark_eV": -6.2, "upper_mark_eV": -0.5}}, "shares_within_0.3_eV_of_the_valence_band_top_percent": {"O 2p": 96, "Ti 3d": 1, "Ca 3d": 1, "P 3p": 1, "the rest": 2}, "shares_within_0.3_eV_of_the_conduction_band_bottom_percent": {"Ti 3d": 84, "O 2p": 11, "P 3p": 1, "the rest": 3}, "shares_of_the_highest_filled_state_percent": {"O 2p": 96, "Ti 3d": 2, "the rest": 2}, "shares_of_the_lowest_empty_state_percent": {"Ti 3d": 88, "O 2p": 6, "P 3p": 3, "the rest": 3}}, "ground_state": {"method": "r²SCAN", "program": "our DFT code", "energy_above_hull_meV_per_atom": 5, "magnetic_order": "none"}, "run_times": {"this_property": ["Our DFT code, r²SCAN single point with density of states, 2 runs (24 atoms, 100 k-points, 1,152-point k-mesh for the density of states): 54 to 56 s each on 16 vCPUs (AMD EPYC).", "Of these, the runs added for the analysis of the shells (methods run: r²SCAN) used 15 vCPU-minutes.", "Of these, the runs added for the analysis of the band edges (methods run: r²SCAN) used 14 vCPU-minutes.", "A calculation may also rest on runs that weren't added for it."]}}